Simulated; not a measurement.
{"material": "Fm-3m CoSi₂(110) on Amm2 BaTiO₃(100)", "family": "metals on semiconductors and insulators", "design": {"substrate": "BaTiO3 Amm2", "film": "CoSi2", "fit": 1}, "method": "One abrupt interface between two stoichiometric slabs in vacuum, at 0 K, with the film strained to the substrate. Indices are on the axes of each space group's standard setting. Each crystal was relaxed beforehand in r²SCAN+rVV10 in VASP. The learned potential PET-MAD ranked its faces and endings, and with D3 chose the arrangement, and but for magnetic metals and some other magnets set the film's thinning and inner displacements and each slab's far face, which DFT holds as they are. r²SCAN+rVV10 in our DFT code (PAW, 480 eV, dipole correction) relaxed up to 6 Å on each side of the interface, and the same atoms of each slab alone, for up to three pairs of endings. The values are those of the pair with the highest work of separation less the cost of its two cuts, which is the potential's less what the bare slabs gain in DFT. Band edges are those of the unstrained bulk crystals in HSE06, plus any spin–orbit shift from r²SCAN in VASP, lined up by the atoms' potentials in each slab's middle, and followed to the interface along any field there.", "check_against_measurements": {"summary": "The barriers were compared with published measurements on 249 pairs, whatever face was measured and with a pair's two barriers related by its measured gap, and were 0.45 eV off for electrons and 0.53 for holes (root mean square), with the largest misses on wide gaps. Their differences between two substrates under one metal beat predicting none, though for electrons only narrowly without the gaps of over 5 eV, but those between two metals on one substrate didn't: they were 0.44 eV off against 0.38, though 70% of those measured at 0.2 eV or more had the right sign. The works were compared with those of 62 pairs, mostly from liquid drops on ceramics or glass and then raised by 28% (the median by which the solid metals' calculated surface energies exceed their liquids' measured surface tensions), and were 0.76 J/m² too high on average, most of all on nitrides, SiC and diamond, and their differences were worse than predicting none (1.04 against 0.54 J/m²). The dipole is unchecked. Where two metals' barriers were calculated to differ by 0.65 eV or more, the measured difference was typically a third of that, so a ranking of metals is the calculation's, and may not hold in real contacts. The 25 electron barriers that were calculated at 0.6 eV or less, with 1.5 eV or more for holes, were 0.5 eV too low on average. About a fifth of the library was added after this comparison: most of its magnets, ordered alloys and semimetals, every crystal of over 24 atoms, and those with Pr, Nd or a noble gas. Eleven electron barriers with those metals, seven of them Cr's, were then 0.77 eV off, or 0.43 without Cr on BN, which was 2.2 eV too low. Three more were stopped unfinished.", "properties": {"electron barrier": {"bar": "missed, with an error in a change of substrate of 0.63 eV, against a bar of 0.40 and 1.31 for predicting no change", "least_change_taken_as_resolved": "0.65 eV"}, "hole barrier": {"bar": "missed, with an error in a change of substrate of 0.80 eV, against a bar of 0.40 and 1.71 for predicting no change", "least_change_taken_as_resolved": "0.8 eV"}}, "failed": {"a barrier's change between two metals on one substrate": "an error of 0.44 eV, against a bar of 0.40 and 0.38 for predicting no change", "work of separation": "an error in a change of 1.04 J/m², against a bar of 0.45 and 0.54 for predicting no change"}}, "known_limit": "Against measurements of liquid metals on crystals with a gap, this method's works of separation did worse than predicting no change. They are those of ideal, clean faces, and can be many times the measured ones, above all on diamond, SiC and nitrides.", "warnings": ["Nothing tests how far the two crystals would react in time, or whether this interface could be grown. Other faces, endings or oxygen contents can give very different values."], "caution": "Some of these results are doubtful; see the notes after them.", "substrate": {"formula": "BaTiO3", "space_group": "Amm2", "lattice_lengths_A": [3.972, 5.668, 5.683], "face": "(100)", "cells_in_the_ending": 1, "outer_planes_before_relaxing": "TiO₂, BaO at 2.0 Å", "on_the_relaxed_bare_face": "each element's outermost atom lies at a depth of 0.0 Å for O, 0.1 Å for Ti and 1.9 Å for Ba", "hse06_gap_eV": 3.52, "r2scan_rvv10_gap_without_spin_orbit_coupling_eV": 2.44, "spin_orbit_coupling_included": true, "bare_ionisation_energy_eV": 7.51, "bare_electron_affinity_eV": 4.0}, "film": {"formula": "CoSi2", "space_group": "Fm-3m", "lattice_lengths_A": [5.308, 5.308, 5.308], "face": "(110)", "cells_in_the_ending": 1, "outer_planes_before_relaxing": "CoSi₂, CoSi₂ at 1.9 Å", "on_the_relaxed_bare_face": "each element's outermost atom lies at a depth of 0.0 Å for Co and 0.1 Å for Si", "note": "The lattice lengths are the unstrained crystal's, and the bare levels the strained film's.", "bare_work_function_eV": 5.07}, "fit": "5 cells of CoSi₂(110) on 6 of BaTiO₃(100), with [1-11] along [01-3], in 96.6 Å² and 255 atoms; the film is strained by +1.3% and −4.3% in the plane and +1.1% along its normal", "values": {"electron_barrier_eV": 0.34, "hole_barrier_eV": 3.17, "work_of_separation_J_per_m2": 1.22, "shortest_distance_across_A": 1.72, "interface_dipole_eV": 0.73}, "standard_errors": {"electron_barrier_eV": 0.2, "hole_barrier_eV": 0.2, "interface_dipole_eV": 0.2}, "definitions": {"electron_barrier_eV": "The substrate's conduction edge less the Fermi level.", "hole_barrier_eV": "The Fermi level less the substrate's valence edge.", "work_of_separation_J_per_m2": "The energy to part the interface into two relaxed slabs, with the film still strained.", "shortest_distance_across_A": "The shortest distance between an atom of the substrate and one of the film.", "interface_dipole_eV": "How far joining raises the film's levels against the substrate's, from where a common vacuum level puts them.", "standard_errors": "Rough allowances for tied endings, a field in a slab, charge in r²SCAN's bands or a semimetal's gap on the k-mesh. They aren't statistical, and leave out the method's own error."}, "search": ["the learned potential PET-MAD, with D3's dispersion, relaxed 32 placings of 2 pairs of endings, and has a work of separation of 1.38 J/m² for this one", "BaTiO₃ ends, before relaxing and in one cell of its face, in TiO₂, BaO at 2.0 Å", "CoSi₂ ends, before relaxing and in one cell of its face, in CoSi₂, CoSi₂ at 1.9 Å"], "other_endings": ["in the same DFT with BaTiO₃ ending in BaO, TiO₂ at 2.0 Å, which ranks 0.70 J/m² behind: electron barrier 2.82 eV, hole barrier 0.70 eV, dipole +1.85 eV and work of separation 0.52 J/m², with a bare ionisation energy of 3.91 eV for BaTiO₃ and Co–Ba nearest across (its joined cell's furthest atom, of Si, moved 0.11 Å; less sure, for charge in r²SCAN's own bands)"], "bonding": "shortest distance across 1.72 Å (Si–O, the film's atom first); contacts within 1.17 times their covalent radii and 0.7 Å of both atoms' shortest: Si–O 4.1 per nm² at 1.72–1.87 Å, Co–O 4.1 per nm² at 2.04–2.07 Å, Co–Ti 3.1 per nm² at 2.36–2.75 Å, Si–Ti 4.1 per nm² at 2.53–2.79 Å", "structure": {"cell_A": [[4.035, 8.027, 0.0], [-8.006, 8.027, 0.0], [0.0, 0.0, 44.8]], "symbols": "Ba O Ti O O Ba O Ti O O Ba O Ti O O Ba O Ti O O Ba O Ti O O Ba O Ti O O Ba O Ti O O Ba O Ti O O Ba O Ti O O Ba O Ti O O Ba O Ti O O Ba O Ti O O Ba O Ti O O Ba O Ti O O Ba O Ti O O Ba O Ti O O Ba O Ti O O Ba O Ti O O Ba O Ti O O Ba O Ti O O Ba O Ti O O Ba O Ti O O Ba O Ti O O Ba O Ti O O Ba O Ti O O Ba O Ti O O Ba O Ti O O Ba O Ti O O Ba O Ti O O Ba O Ti O O Co Si Si Co Si Si Co Si Si Co Si Si Co Si Si Co Si Si Co Si Si Co Si Si Co Si Si Co Si Si Co Si Si Co Si Si Co Si Si Co Si Si Co Si Si Co Si Si Co Si Si Co Si Si Co Si Si Co Si Si Co Si Si Co Si Si Co Si Si Co Si Si Co Si Si Co Si Si Co Si Si Co Si Si Co Si Si Co Si Si Co Si Si Co Si Si Co Si Si Co Si Si Co Si Si", "substrate_atoms": 150, "positions_from_the_learned_potential_A": [[-4.0, 4.01, 6.72], [-1.94, 6.08, 6.67], [-2.02, 5.99, 8.57], [-1.96, 4.08, 8.58], [-3.93, 6.06, 8.58], [-4.0, 4.02, 10.62], [-1.94, 6.08, 10.61], [-2.03, 5.98, 12.58], [-1.95, 4.09, 12.58], [-3.92, 6.07, 12.58], [-4.0, 4.02, 14.56], [-1.94, 6.08, 14.56], [-2.03, 5.98, 16.55], [-1.95, 4.09, 16.55], [-3.92, 6.07, 16.55], [-4.0, 4.02, 18.54], [-1.94, 6.08, 18.54], [-2.01, 6.01, 20.39], [-1.94, 4.15, 20.54], [-3.87, 6.1, 20.56], [-3.96, 4.05, 22.49], [-1.96, 6.12, 22.82], [-1.73, 6.0, 24.61], [-1.61, 4.17, 24.69], [-3.59, 6.03, 25.5], [-3.99, 8.02, 6.72], [-1.92, 10.09, 6.67], [-2.01, 10.0, 8.57], [-1.94, 8.1, 8.58], [-3.92, 10.07, 8.58], [-3.99, 8.03, 10.62], [-1.93, 10.09, 10.61], [-2.02, 9.99, 12.58], [-1.94, 8.11, 12.58], [-3.91, 10.08, 12.58], [-3.99, 8.03, 14.56], [-1.93, 10.09, 14.56], [-2.02, 9.99, 16.55], [-1.94, 8.11, 16.55], [-3.91, 10.08, 16.55], [-3.99, 8.03, 18.54], [-1.93, 10.09, 18.54], [-1.99, 9.98, 20.51], [-1.91, 8.09, 20.55], [-3.87, 10.05, 20.53], [-3.95, 8.09, 22.56], [-1.89, 10.02, 22.56], [-1.93, 10.27, 24.53], [-1.56, 8.06, 24.97], [-3.76, 9.84, 24.65], [-3.98, 12.04, 6.72], [-5.95, 6.08, 6.67], [-2.0, 14.01, 8.57], [-1.93, 12.11, 8.58], [-3.91, 14.09, 8.58], [-3.98, 12.04, 10.62], [-5.95, 6.08, 10.61], [-2.01, 14.01, 12.58], [-1.93, 12.12, 12.58], [-3.89, 14.1, 12.58], [-3.98, 12.05, 14.56], [-5.95, 6.08, 14.56], [-2.01, 14.01, 16.55], [-1.93, 12.12, 16.55], [-3.89, 14.1, 16.55], [-3.98, 12.05, 18.54], [-5.95, 6.08, 18.54], [-2.0, 14.02, 20.5], [-1.9, 12.13, 20.56], [-3.87, 14.08, 20.56], [-4.0, 11.97, 22.44], [-5.82, 6.15, 22.53], [-2.26, 14.04, 24.4], [-1.96, 12.17, 24.3], [-4.01, 14.05, 24.11], [-8.0, 8.02, 6.72], [-5.94, 10.09, 6.67], [-6.02, 10.0, 8.57], [-5.96, 8.1, 8.58], [0.07, 2.05, 8.58], [-8.0, 8.03, 10.62], [-5.94, 10.09, 10.61], [-6.04, 9.99, 12.58], [-5.95, 8.11, 12.58], [0.09, 2.06, 12.58], [-8.0, 8.03, 14.56], [-5.94, 10.09, 14.56], [-6.04, 9.99, 16.55], [-5.95, 8.11, 16.55], [0.09, 2.06, 16.55], [-8.0, 8.03, 18.54], [-5.94, 10.09, 18.54], [-6.03, 9.97, 20.48], [-5.94, 8.1, 20.5], [0.1, 2.06, 20.53], [3.99, 8.05, 22.43], [-5.88, 9.99, 22.51], [-6.18, 9.97, 24.44], [-6.07, 7.96, 24.57], [0.07, 2.01, 24.33], [0.02, 4.01, 6.72], [2.08, 6.08, 6.67], [1.99, 5.99, 8.57], [-5.95, 12.11, 8.58], [0.08, 6.06, 8.58], [0.02, 4.02, 10.62], [2.08, 6.08, 10.61], [1.98, 5.98, 12.58], [-5.94, 12.12, 12.58], [0.1, 6.07, 12.58], [0.02, 4.02, 14.56], [2.08, 6.08, 14.56], [1.98, 5.98, 16.55], [-5.94, 12.12, 16.55], [0.1, 6.07, 16.55], [0.02, 4.02, 18.54], [2.08, 6.08, 18.54], [1.95, 5.97, 20.55], [-5.95, 12.11, 20.52], [0.04, 6.08, 20.53], [0.04, 4.01, 22.46], [1.95, 6.08, 22.44], [2.15, 5.82, 24.59], [-5.97, 12.04, 24.33], [0.19, 6.23, 24.83], [0.03, 8.02, 6.72], [-1.95, 2.06, 6.67], [2.01, 10.0, 8.57], [2.07, 8.1, 8.58], [0.09, 10.07, 8.58], [0.03, 8.03, 10.62], [-1.95, 2.06, 10.61], [1.99, 9.99, 12.58], [2.08, 8.11, 12.58], [0.11, 10.08, 12.58], [0.03, 8.03, 14.56], [-1.95, 2.06, 14.56], [1.99, 9.99, 16.55], [2.08, 8.11, 16.55], [0.11, 10.08, 16.55], [0.03, 8.03, 18.54], [-1.95, 2.06, 18.54], [1.98, 10.0, 20.5], [2.05, 8.14, 20.53], [0.1, 10.1, 20.52], [0.07, 8.07, 22.57], [-1.99, 2.15, 22.48], [2.06, 9.95, 24.45], [2.07, 8.2, 24.38], [0.13, 10.34, 24.6], [-0.12, 10.76, 38.13], [-2.35, 11.23, 38.06], [-3.49, 13.5, 38.07], [-2.92, 12.37, 36.16], [-5.97, 6.4, 36.24], [-0.68, 11.91, 36.24], [-0.12, 10.76, 34.34], [-2.34, 11.2, 34.3], [-3.5, 13.53, 34.3], [-2.92, 12.37, 32.43], [-5.97, 6.39, 32.43], [-0.69, 11.92, 32.43], [-0.1, 10.72, 30.5], [-2.32, 11.2, 30.58], [-3.51, 13.56, 30.59], [-2.82, 12.41, 28.74], [-5.96, 6.48, 28.6], [-0.64, 11.85, 28.63], [-0.1, 10.65, 26.54], [-2.3, 11.33, 26.9], [-3.45, 13.59, 26.86], [-6.55, 7.55, 38.13], [3.26, 8.02, 38.06], [-1.91, 2.27, 38.07], [2.69, 9.16, 36.16], [-0.36, 3.19, 36.24], [-7.11, 8.7, 36.24], [-6.55, 7.55, 34.34], [3.27, 7.99, 34.3], [-1.92, 2.29, 34.3], [2.69, 9.16, 32.43], [-0.36, 3.18, 32.43], [-7.12, 8.71, 32.43], [-6.52, 7.55, 30.52], [3.29, 7.96, 30.6], [-1.92, 2.31, 30.59], [2.73, 9.14, 28.79], [-0.39, 3.21, 28.66], [-7.11, 8.7, 28.66], [-6.44, 7.68, 26.52], [3.29, 7.95, 26.86], [-1.88, 2.15, 26.98], [-0.93, 4.34, 38.13], [-3.17, 4.81, 38.06], [-4.31, 7.08, 38.07], [-3.74, 5.95, 36.16], [-2.76, 8.01, 36.24], [-1.5, 5.49, 36.24], [-0.94, 4.34, 34.34], [-3.16, 4.78, 34.3], [-4.32, 7.11, 34.3], [-3.74, 5.95, 32.43], [-2.75, 8.0, 32.43], [-1.51, 5.5, 32.43], [-0.97, 4.38, 30.51], [-3.18, 4.79, 30.52], [-4.3, 7.11, 30.53], [-3.77, 5.96, 28.58], [-2.79, 8.08, 28.53], [-1.53, 5.45, 28.56], [-1.06, 4.21, 26.63], [-3.25, 4.73, 26.79], [-4.26, 7.19, 26.74], [-3.33, 9.15, 38.13], [-5.57, 9.62, 38.06], [1.31, 3.87, 38.07], [-6.14, 10.76, 36.16], [-5.15, 12.82, 36.24], [-3.9, 10.31, 36.24], [-3.33, 9.16, 34.34], [-5.56, 9.6, 34.3], [1.29, 3.9, 34.3], [-6.13, 10.76, 32.43], [-5.15, 12.81, 32.43], [-3.9, 10.32, 32.43], [-3.3, 9.15, 30.49], [-5.53, 9.58, 30.6], [1.26, 3.94, 30.61], [-6.18, 10.77, 28.82], [-5.1, 12.76, 28.75], [-3.91, 10.39, 28.66], [-3.48, 9.41, 26.61], [-5.65, 9.76, 26.97], [1.28, 3.88, 26.86], [2.28, 5.94, 38.13], [0.04, 6.41, 38.06], [-1.09, 8.69, 38.07], [-0.52, 7.55, 36.16], [0.46, 9.61, 36.24], [1.71, 7.09, 36.24], [2.28, 5.94, 34.34], [0.05, 6.39, 34.3], [-1.1, 8.71, 34.3], [-0.52, 7.55, 32.43], [0.46, 9.6, 32.43], [1.71, 7.1, 32.43], [2.24, 5.96, 30.57], [0.02, 6.41, 30.47], [-1.09, 8.67, 30.47], [-0.58, 7.51, 28.37], [0.44, 9.54, 28.59], [1.68, 7.13, 28.69], [2.36, 5.9, 26.94], [0.2, 6.15, 26.64], [-1.28, 8.62, 26.57]], "relaxed_positions_A": [[-4.0, 4.01, 6.72], [-1.94, 6.08, 6.67], [-2.02, 5.99, 8.57], [-1.96, 4.08, 8.58], [-3.93, 6.06, 8.58], [-4.0, 4.02, 10.62], [-1.94, 6.08, 10.61], [-2.03, 5.98, 12.58], [-1.95, 4.09, 12.58], [-3.92, 6.07, 12.58], [-4.0, 4.02, 14.56], [-1.94, 6.08, 14.56], [-2.03, 5.98, 16.55], [-1.95, 4.09, 16.55], [-3.92, 6.07, 16.55], [-4.0, 4.02, 18.54], [-1.94, 6.08, 18.54], [-2.01, 6.01, 20.42], [-1.94, 4.15, 20.54], [-3.87, 6.1, 20.54], [-3.95, 4.05, 22.52], [-1.96, 6.13, 22.8], [-1.74, 5.99, 24.61], [-1.64, 4.16, 24.66], [-3.63, 6.01, 25.48], [-3.99, 8.02, 6.72], [-1.92, 10.09, 6.67], [-2.01, 10.0, 8.57], [-1.94, 8.1, 8.58], [-3.92, 10.07, 8.58], [-3.99, 8.03, 10.62], [-1.93, 10.09, 10.61], [-2.02, 9.99, 12.58], [-1.94, 8.11, 12.58], [-3.91, 10.08, 12.58], [-3.99, 8.03, 14.56], [-1.93, 10.09, 14.56], [-2.02, 9.99, 16.55], [-1.94, 8.11, 16.55], [-3.91, 10.08, 16.55], [-3.99, 8.03, 18.54], [-1.93, 10.09, 18.54], [-2.0, 9.99, 20.54], [-1.92, 8.09, 20.55], [-3.88, 10.06, 20.52], [-3.96, 8.08, 22.57], [-1.89, 10.03, 22.53], [-1.94, 10.28, 24.53], [-1.57, 8.05, 25.0], [-3.75, 9.81, 24.59], [-3.98, 12.04, 6.72], [-5.95, 6.08, 6.67], [-2.0, 14.01, 8.57], [-1.93, 12.11, 8.58], [-3.91, 14.09, 8.58], [-3.98, 12.04, 10.62], [-5.95, 6.08, 10.61], [-2.01, 14.01, 12.58], [-1.93, 12.12, 12.58], [-3.89, 14.1, 12.58], [-3.98, 12.05, 14.56], [-5.95, 6.08, 14.56], [-2.01, 14.01, 16.55], [-1.93, 12.12, 16.55], [-3.89, 14.1, 16.55], [-3.98, 12.05, 18.54], [-5.95, 6.08, 18.54], [-2.0, 14.01, 20.53], [-1.9, 12.13, 20.56], [-3.87, 14.08, 20.57], [-4.0, 11.97, 22.46], [-5.82, 6.14, 22.51], [-2.25, 14.05, 24.41], [-1.96, 12.17, 24.28], [-4.0, 14.06, 24.1], [-8.0, 8.02, 6.72], [-5.94, 10.09, 6.67], [-6.02, 10.0, 8.57], [-5.96, 8.1, 8.58], [0.07, 2.05, 8.58], [-8.0, 8.03, 10.62], [-5.94, 10.09, 10.61], [-6.04, 9.99, 12.58], [-5.95, 8.11, 12.58], [0.09, 2.06, 12.58], [-8.0, 8.03, 14.56], [-5.94, 10.09, 14.56], [-6.04, 9.99, 16.55], [-5.95, 8.11, 16.55], [0.09, 2.06, 16.55], [-8.0, 8.03, 18.54], [-5.94, 10.09, 18.54], [-6.03, 9.97, 20.5], [-5.94, 8.1, 20.49], [0.1, 2.06, 20.52], [4.0, 8.06, 22.44], [-5.88, 10.0, 22.5], [-6.16, 9.99, 24.46], [-6.06, 7.96, 24.54], [0.09, 2.0, 24.33], [0.02, 4.01, 6.72], [2.08, 6.08, 6.67], [1.99, 5.99, 8.57], [-5.95, 12.11, 8.58], [0.08, 6.06, 8.58], [0.02, 4.02, 10.62], [2.08, 6.08, 10.61], [1.98, 5.98, 12.58], [-5.94, 12.12, 12.58], [0.1, 6.07, 12.58], [0.02, 4.02, 14.56], [2.08, 6.08, 14.56], [1.98, 5.98, 16.55], [-5.94, 12.12, 16.55], [0.1, 6.07, 16.55], [0.02, 4.02, 18.54], [2.08, 6.08, 18.54], [1.95, 5.97, 20.57], [-5.95, 12.11, 20.51], [0.04, 6.08, 20.52], [0.04, 4.01, 22.5], [1.94, 6.08, 22.43], [2.16, 5.86, 24.6], [-5.95, 12.06, 24.32], [0.18, 6.21, 24.84], [0.03, 8.02, 6.72], [-1.95, 2.06, 6.67], [2.01, 10.0, 8.57], [2.07, 8.1, 8.58], [0.09, 10.07, 8.58], [0.03, 8.03, 10.62], [-1.95, 2.06, 10.61], [1.99, 9.99, 12.58], [2.08, 8.11, 12.58], [0.11, 10.08, 12.58], [0.03, 8.03, 14.56], [-1.95, 2.06, 14.56], [1.99, 9.99, 16.55], [2.08, 8.11, 16.55], [0.11, 10.08, 16.55], [0.03, 8.03, 18.54], [-1.95, 2.06, 18.54], [1.98, 9.99, 20.53], [2.05, 8.13, 20.52], [0.1, 10.1, 20.52], [0.05, 8.06, 22.58], [-1.98, 2.14, 22.47], [2.04, 9.91, 24.48], [2.05, 8.15, 24.34], [0.14, 10.3, 24.56], [-0.13, 10.75, 38.18], [-2.37, 11.22, 38.12], [-3.5, 13.5, 38.12], [-2.93, 12.36, 36.21], [-5.98, 6.39, 36.3], [-0.7, 11.9, 36.3], [-0.13, 10.75, 34.4], [-2.35, 11.19, 34.35], [-3.51, 13.52, 34.35], [-2.93, 12.36, 32.48], [-5.98, 6.38, 32.48], [-0.7, 11.91, 32.48], [-0.12, 10.71, 30.55], [-2.34, 11.19, 30.62], [-3.51, 13.55, 30.62], [-2.86, 12.39, 28.76], [-5.96, 6.46, 28.64], [-0.65, 11.87, 28.67], [-0.09, 10.64, 26.56], [-2.29, 11.27, 26.96], [-3.44, 13.62, 26.9], [-6.56, 7.54, 38.18], [3.25, 8.01, 38.12], [-1.92, 2.26, 38.12], [2.68, 9.15, 36.21], [-0.37, 3.18, 36.3], [-7.13, 8.69, 36.3], [-6.56, 7.54, 34.4], [3.26, 7.98, 34.35], [-1.93, 2.28, 34.35], [2.68, 9.15, 32.48], [-0.37, 3.17, 32.48], [-7.13, 8.7, 32.48], [-6.53, 7.54, 30.57], [3.28, 7.96, 30.64], [-1.93, 2.29, 30.62], [2.7, 9.12, 28.81], [-0.41, 3.19, 28.68], [-7.12, 8.7, 28.69], [-6.43, 7.69, 26.53], [3.3, 7.95, 26.88], [-1.88, 2.15, 26.99], [-0.95, 4.33, 38.18], [-3.18, 4.8, 38.12], [-4.32, 7.07, 38.12], [-3.75, 5.94, 36.21], [-2.77, 8.0, 36.3], [-1.52, 5.48, 36.3], [-0.95, 4.33, 34.4], [-3.17, 4.77, 34.35], [-4.33, 7.1, 34.35], [-3.75, 5.94, 32.48], [-2.76, 7.99, 32.48], [-1.52, 5.49, 32.48], [-0.98, 4.36, 30.57], [-3.2, 4.78, 30.56], [-4.29, 7.09, 30.57], [-3.76, 5.96, 28.61], [-2.79, 8.05, 28.56], [-1.54, 5.45, 28.59], [-1.08, 4.24, 26.66], [-3.28, 4.74, 26.81], [-4.25, 7.16, 26.77], [-3.34, 9.15, 38.18], [-5.58, 9.61, 38.12], [1.29, 3.86, 38.12], [-6.15, 10.75, 36.21], [-5.17, 12.82, 36.3], [-3.91, 10.3, 36.3], [-3.34, 9.15, 34.4], [-5.57, 9.59, 34.35], [1.28, 3.89, 34.35], [-6.14, 10.75, 32.48], [-5.16, 12.8, 32.48], [-3.92, 10.31, 32.48], [-3.3, 9.14, 30.54], [-5.54, 9.57, 30.64], [1.24, 3.94, 30.66], [-6.19, 10.78, 28.86], [-5.11, 12.75, 28.79], [-3.93, 10.36, 28.7], [-3.53, 9.38, 26.6], [-5.68, 9.79, 27.0], [1.26, 3.91, 26.9], [2.27, 5.93, 38.18], [0.03, 6.4, 38.12], [-1.1, 8.68, 38.12], [-0.54, 7.54, 36.21], [0.45, 9.61, 36.3], [1.7, 7.09, 36.3], [2.27, 5.94, 34.4], [0.04, 6.38, 34.35], [-1.11, 8.71, 34.35], [-0.53, 7.54, 32.48], [0.45, 9.59, 32.48], [1.69, 7.1, 32.48], [2.25, 5.96, 30.61], [0.01, 6.39, 30.5], [-1.1, 8.66, 30.5], [-0.56, 7.49, 28.4], [0.43, 9.55, 28.62], [1.68, 7.12, 28.73], [2.38, 5.91, 26.95], [0.19, 6.16, 26.64], [-1.29, 8.6, 26.6]], "largest_force_eV_per_A": 0.038}, "notes_on_the_results": {"warnings": ["The Fermi level has reached r²SCAN's own conduction band, whose carriers hold it back, so the barriers are less sure. The edges are read just behind the relaxed atoms.", "The crystals have begun to react or mix, and the values include that. These atoms have lost at least half of their shortest bonds to their own crystal, and are bonded to the other: 1 O of BaTiO₃ (from Ti to Si)."]}, "run_times": ["structure search with the learned potential PET-MAD and D3 (255 atoms): 605 s on 16 vCPUs (AMD EPYC).", "r²SCAN+rVV10 potentials and edges of a bulk crystal in our DFT code (5 atoms): 17 s on 16 vCPUs (Intel Xeon).", "HSE06 band edges of a bulk crystal in our DFT code (5 atoms): 19 s on 16 vCPUs (Intel Xeon).", "r²SCAN+rVV10 relaxation of a slab in our DFT code, 5 runs (105 to 255 atoms): 83 to 1,055 s each on 16 vCPUs (AMD EPYC).", "r²SCAN+rVV10 single point of a slab in our DFT code, 2 runs (255 atoms): 408 to 411 s each on 60 vCPUs (AMD EPYC).", "r²SCAN+rVV10 single point of a slab in our DFT code, 3 runs (105 to 150 atoms): 97 to 256 s each on 16 vCPUs (AMD EPYC, Intel Xeon)."]}